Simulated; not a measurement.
{"series": "Diffusion of Mn along the Σ5 (210)[001] symmetric tilt boundary of metals", "what_changes": "the host", "about": "These values are gathered from the members' own records, and the series may have further members that aren't given here. A pair of members is compared in the methods that have both. The methods disagree on it if two put it in opposite orders, each by more than any stated margin, and it's otherwise too close to tell if one is within that margin. Signs are counted likewise. A percentage is null where the mean size is within the margin. Agreement between methods doesn't show that they're right.", "quantities": [{"quantity": "activation energy in the easiest direction, in eV", "methods_and_checks": ["r²SCAN forms and saddles in the DFT code, from a learned potential's search, with the other methods as single points on those structures, scaled to their own lattices. They're at 0 K, with one defect in a small periodic cell. Each activation energy counts from the lowest state in its own cell, so a boundary that binds the mover can have a higher one than the crystal and still carry more. H, B, C, N and O were made to travel only as interstitials. This sort missed its lab check, of activation energies in metals. Differences between guests in one metal were off by 0.41 eV, or 148% of their measured size. Differences between metals' self-diffusion were off by 0.50 eV, or 54% of their measured size. Most guests' measurements are of the triple product, which includes segregation, and were compared with the route's top over the guest in the perfect crystal. The median of three of our higher-energy boundaries stood for a polycrystal. Each was taken in its easiest direction, though a real polycrystal needs the harder ones too."], "members": [{"member": "Cu (fcc)", "note": "For Mn in place of Cu, with one Cu vacancy, at the boundary: at its highest point along [001] the two sides have sheared by 0.4 Å, which one defect couldn't do to a wide boundary, so that barrier may depend on the cell's width.", "r²SCAN": 1.12, "PBEsol": 1.01, "RPBE": 0.87}, {"member": "Mo (bcc)", "r²SCAN": 2.28, "PBEsol": 2.24, "RPBE": 2.12}, {"member": "Rh (fcc)", "r²SCAN": 1.83, "PBEsol": 1.88, "RPBE": 1.63}, {"member": "Ir (fcc)", "r²SCAN": 2.72, "PBEsol": 2.46, "RPBE": 2.33}], "agreement": {"margin": 0.05, "PBEsol against r²SCAN": {"on_each_member's_sign": {"agree": 4, "disagree": 0}, "on_each_pair's_order": {"agree": 6, "disagree": 0}, "mean_difference": -0.09, "mean_absolute_difference_as_percent_of_the_mean_size": 5.8, "mean_absolute_difference_in_changes_between_members_as_percent_of_their_mean_size": 19.0}, "RPBE against r²SCAN": {"on_each_member's_sign": {"agree": 4, "disagree": 0}, "on_each_pair's_order": {"agree": 6, "disagree": 0}, "mean_difference": -0.25, "mean_absolute_difference_as_percent_of_the_mean_size": 12.6, "mean_absolute_difference_in_changes_between_members_as_percent_of_their_mean_size": 14.1}}}, {"quantity": "segregation energy of the lowest state, in eV (negative where it's bound)", "methods_and_checks": ["r²SCAN forms and saddles in the DFT code, from a learned potential's search, with the other methods as single points on those structures, scaled to their own lattices. They're at 0 K, with one defect in a small periodic cell. Each activation energy counts from the lowest state in its own cell, so a boundary that binds the mover can have a higher one than the crystal and still carry more. H, B, C, N and O were made to travel only as interstitials. This sort missed its lab check, of activation energies in metals. Differences between guests in one metal were off by 0.41 eV, or 148% of their measured size. Differences between metals' self-diffusion were off by 0.50 eV, or 54% of their measured size. Most guests' measurements are of the triple product, which includes segregation, and were compared with the route's top over the guest in the perfect crystal. The median of three of our higher-energy boundaries stood for a polycrystal. Each was taken in its easiest direction, though a real polycrystal needs the harder ones too."], "members": [{"member": "Cu (fcc)", "note": "For Mn in place of Cu, with one Cu vacancy, at the boundary: at its highest point along [001] the two sides have sheared by 0.4 Å, which one defect couldn't do to a wide boundary, so that barrier may depend on the cell's width.", "r²SCAN": -0.3, "PBEsol": -0.17, "RPBE": -0.18}, {"member": "Mo (bcc)", "r²SCAN": -0.45, "PBEsol": -1.08, "RPBE": -0.8}, {"member": "Rh (fcc)", "r²SCAN": -0.08, "PBEsol": -0.15, "RPBE": -0.09}, {"member": "Ir (fcc)", "r²SCAN": -0.11, "PBEsol": -0.06, "RPBE": -0.06}], "agreement": {"margin": 0.05, "PBEsol against r²SCAN": {"on_each_member's_sign": {"agree": 4, "disagree": 0}, "on_each_pair's_order": {"agree": 4, "disagree": 0, "too_close_to_tell": 2}, "mean_difference": -0.13, "mean_absolute_difference_as_percent_of_the_mean_size": 93.6, "mean_absolute_difference_in_changes_between_members_as_percent_of_their_mean_size": 184.6}, "RPBE against r²SCAN": {"on_each_member's_sign": {"agree": 4, "disagree": 0}, "on_each_pair's_order": {"agree": 5, "disagree": 0, "too_close_to_tell": 1}, "mean_difference": -0.0475, "mean_absolute_difference_as_percent_of_the_mean_size": 56.4, "mean_absolute_difference_in_changes_between_members_as_percent_of_their_mean_size": 113.1}}}, {"quantity": "activation energy in the easiest direction less the perfect crystal's, in eV", "methods_and_checks": ["r²SCAN forms and saddles in the DFT code, from a learned potential's search, with the other methods as single points on those structures, scaled to their own lattices. They're at 0 K, with one defect in a small periodic cell. Each activation energy counts from the lowest state in its own cell, so a boundary that binds the mover can have a higher one than the crystal and still carry more. H, B, C, N and O were made to travel only as interstitials. This sort missed its lab check, of activation energies in metals. Differences between guests in one metal were off by 0.41 eV, or 148% of their measured size. Differences between metals' self-diffusion were off by 0.50 eV, or 54% of their measured size. Most guests' measurements are of the triple product, which includes segregation, and were compared with the route's top over the guest in the perfect crystal. The median of three of our higher-energy boundaries stood for a polycrystal. Each was taken in its easiest direction, though a real polycrystal needs the harder ones too."], "members": [{"member": "Cu (fcc)", "note": "For Mn in place of Cu, with one Cu vacancy, at the boundary: at its highest point along [001] the two sides have sheared by 0.4 Å, which one defect couldn't do to a wide boundary, so that barrier may depend on the cell's width.", "r²SCAN": -0.76, "PBEsol": -1.02, "RPBE": -0.78}, {"member": "Mo (bcc)", "r²SCAN": -2.08, "PBEsol": -1.78, "RPBE": -1.7}, {"member": "Rh (fcc)", "r²SCAN": -1.79, "PBEsol": -2.03, "RPBE": -1.7}, {"member": "Ir (fcc)", "r²SCAN": -1.56, "PBEsol": -2.08, "RPBE": -1.65}], "agreement": {"margin": 0.05, "PBEsol against r²SCAN": {"on_each_member's_sign": {"agree": 4, "disagree": 0}, "on_each_pair's_order": {"agree": 3, "disagree": 2, "too_close_to_tell": 1}, "mean_difference": -0.18, "mean_absolute_difference_as_percent_of_the_mean_size": 21.3, "mean_absolute_difference_in_changes_between_members_as_percent_of_their_mean_size": 59.2}, "RPBE against r²SCAN": {"on_each_member's_sign": {"agree": 4, "disagree": 0}, "on_each_pair's_order": {"agree": 3, "disagree": 0, "too_close_to_tell": 3}, "mean_difference": 0.09, "mean_absolute_difference_as_percent_of_the_mean_size": 9.4, "mean_absolute_difference_in_changes_between_members_as_percent_of_their_mean_size": 36.3}}}, {"quantity": "activation energy of that mover's dilute flux in the easiest direction less the perfect crystal's, in eV (with the segregation energy counted)", "methods_and_checks": ["r²SCAN forms and saddles in the DFT code, from a learned potential's search, with the other methods as single points on those structures, scaled to their own lattices. They're at 0 K, with one defect in a small periodic cell. Each activation energy counts from the lowest state in its own cell, so a boundary that binds the mover can have a higher one than the crystal and still carry more. H, B, C, N and O were made to travel only as interstitials. This sort missed its lab check, of activation energies in metals. Differences between guests in one metal were off by 0.41 eV, or 148% of their measured size. Differences between metals' self-diffusion were off by 0.50 eV, or 54% of their measured size. Most guests' measurements are of the triple product, which includes segregation, and were compared with the route's top over the guest in the perfect crystal. The median of three of our higher-energy boundaries stood for a polycrystal. Each was taken in its easiest direction, though a real polycrystal needs the harder ones too."], "members": [{"member": "Cu (fcc)", "note": "For Mn in place of Cu, with one Cu vacancy, at the boundary: at its highest point along [001] the two sides have sheared by 0.4 Å, which one defect couldn't do to a wide boundary, so that barrier may depend on the cell's width.", "r²SCAN": -1.07, "PBEsol": -1.19, "RPBE": -0.96}, {"member": "Mo (bcc)", "r²SCAN": -2.53, "PBEsol": -2.85, "RPBE": -2.5}, {"member": "Rh (fcc)", "r²SCAN": -1.87, "PBEsol": -2.18, "RPBE": -1.79}, {"member": "Ir (fcc)", "r²SCAN": -1.67, "PBEsol": -2.14, "RPBE": -1.71}], "agreement": {"margin": 0.05, "PBEsol against r²SCAN": {"on_each_member's_sign": {"agree": 4, "disagree": 0}, "on_each_pair's_order": {"agree": 5, "disagree": 0, "too_close_to_tell": 1}, "mean_difference": -0.305, "mean_absolute_difference_as_percent_of_the_mean_size": 17.1, "mean_absolute_difference_in_changes_between_members_as_percent_of_their_mean_size": 23.1}, "RPBE against r²SCAN": {"on_each_member's_sign": {"agree": 4, "disagree": 0}, "on_each_pair's_order": {"agree": 6, "disagree": 0}, "mean_difference": 0.045, "mean_absolute_difference_as_percent_of_the_mean_size": 3.6, "mean_absolute_difference_in_changes_between_members_as_percent_of_their_mean_size": 10.9}}}]}